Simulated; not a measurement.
{"material": "Pnma Ni₂Si(001) on P2₁3 FeSi(110)", "family": "metals on semiconductors and insulators", "design": {"substrate": "FeSi", "film": "Ni2Si", "fit": 1}, "method": "One abrupt interface between two stoichiometric slabs in vacuum, at 0 K, with the film strained to the substrate. Indices are on the axes of each space group's standard setting. Each crystal was relaxed beforehand in r²SCAN+rVV10 in VASP. The learned potential PET-MAD ranked its faces and endings, and with D3 chose the arrangement, and but for magnetic metals and some other magnets set the film's thinning and inner displacements and each slab's far face, which DFT holds as they are. r²SCAN+rVV10 in our DFT code (PAW, 480 eV, dipole correction) relaxed up to 6 Å on each side of the interface, and the same atoms of each slab alone, for up to three pairs of endings. The values are those of the pair with the highest work of separation less the cost of its two cuts, which is the potential's less what the bare slabs gain in DFT. Band edges are those of the unstrained bulk crystals in HSE06, plus any spin–orbit shift from r²SCAN in VASP, lined up by the atoms' potentials in each slab's middle, and followed to the interface along any field there.", "check_against_measurements": {"summary": "The barriers were compared with published measurements on 249 pairs, whatever face was measured and with a pair's two barriers related by its measured gap, and were 0.45 eV off for electrons and 0.53 for holes (root mean square), with the largest misses on wide gaps. Their differences between two substrates under one metal beat predicting none, though for electrons only narrowly without the gaps of over 5 eV, but those between two metals on one substrate didn't: they were 0.44 eV off against 0.38, though 70% of those measured at 0.2 eV or more had the right sign. The works were compared with those of 62 pairs, mostly from liquid drops on ceramics or glass and then raised by 28% (the median by which the solid metals' calculated surface energies exceed their liquids' measured surface tensions), and were 0.76 J/m² too high on average, most of all on nitrides, SiC and diamond, and their differences were worse than predicting none (1.04 against 0.54 J/m²). The dipole is unchecked. Where two metals' barriers were calculated to differ by 0.65 eV or more, the measured difference was typically a third of that, so a ranking of metals is the calculation's, and may not hold in real contacts. The 25 electron barriers that were calculated at 0.6 eV or less, with 1.5 eV or more for holes, were 0.5 eV too low on average. About a fifth of the library was added after this comparison: most of its magnets, ordered alloys and semimetals, every crystal of over 24 atoms, and those with Pr, Nd or a noble gas. Eleven electron barriers with those metals, seven of them Cr's, were then 0.77 eV off, or 0.43 without Cr on BN, which was 2.2 eV too low. Three more were stopped unfinished.", "properties": {"electron barrier": {"bar": "missed, with an error in a change of substrate of 0.63 eV, against a bar of 0.40 and 1.31 for predicting no change", "least_change_taken_as_resolved": "0.65 eV"}, "hole barrier": {"bar": "missed, with an error in a change of substrate of 0.80 eV, against a bar of 0.40 and 1.71 for predicting no change", "least_change_taken_as_resolved": "0.8 eV"}}, "failed": {"a barrier's change between two metals on one substrate": "an error of 0.44 eV, against a bar of 0.40 and 0.38 for predicting no change", "work of separation": "an error in a change of 1.04 J/m², against a bar of 0.45 and 0.54 for predicting no change"}}, "known_limit": "Against measurements of liquid metals on crystals with a gap, this method's works of separation did worse than predicting no change. They are those of ideal, clean faces, and can be many times the measured ones, above all on diamond, SiC and nitrides.", "warnings": ["FeSi is taken to have no magnetic order, and so has no spin here, whether or not r²SCAN would give it a moment.", "Nothing tests how far the two crystals would react in time, or whether this interface could be grown. Other faces, endings or oxygen contents can give very different values."], "caution": "Some of these results are doubtful; see the notes after them.", "substrate": {"formula": "FeSi", "space_group": "P2_13", "lattice_lengths_A": [4.399, 4.399, 4.399], "face": "(110)", "cells_in_the_ending": 1, "outer_planes_before_relaxing": "Si, FeSi at 0.6 Å, Fe₂ at 1.3 Å, FeSi at 2.1 Å", "on_the_relaxed_bare_face": "each element's outermost atom lies at a depth of 0.0 Å for Si and 0.6 Å for Fe", "hse06_gap_eV": 1.46, "r2scan_rvv10_gap_without_spin_orbit_coupling_eV": 0.33, "spin_orbit_coupling_included": false, "bare_ionisation_energy_eV": 5.95, "bare_electron_affinity_eV": 4.5}, "film": {"formula": "Ni2Si", "space_group": "Pnma", "lattice_lengths_A": [4.913, 3.698, 6.996], "face": "(001)", "cells_in_the_ending": 1, "outer_planes_before_relaxing": "Ni, Si at 0.4 Å, Ni at 1.0 Å, Ni at 1.6 Å", "on_the_relaxed_bare_face": "each element's outermost atom lies at a depth of 0.0 Å for Ni and 0.2 Å for Si", "note": "The lattice lengths are the unstrained crystal's, and the bare levels the strained film's.", "bare_work_function_eV": 4.5}, "fit": "3 cells of Ni₂Si(001) on 2 of FeSi(110), with [1-10] along [1-10], in 54.7 Å² and 200 atoms; the film is strained by +3.4% and −2.9% in the plane and +0.3% along its normal", "values": {"electron_barrier_eV": 0.76, "hole_barrier_eV": 0.7, "work_of_separation_J_per_m2": 4.2, "shortest_distance_across_A": 2.18, "interface_dipole_eV": -0.76}, "standard_errors": {}, "definitions": {"electron_barrier_eV": "The substrate's conduction edge less the Fermi level.", "hole_barrier_eV": "The Fermi level less the substrate's valence edge.", "work_of_separation_J_per_m2": "The energy to part the interface into two relaxed slabs, with the film still strained.", "shortest_distance_across_A": "The shortest distance between an atom of the substrate and one of the film.", "interface_dipole_eV": "How far joining raises the film's levels against the substrate's, from where a common vacuum level puts them."}, "search": ["the learned potential PET-MAD, with D3's dispersion, relaxed 96 placings of 3 pairs of endings, and has a work of separation of 4.47 J/m² for this one", "FeSi ends, before relaxing and in one cell of its face, in Si, FeSi at 0.6 Å, Fe₂ at 1.3 Å, FeSi at 2.1 Å", "Ni₂Si ends, before relaxing and in one cell of its face, in Ni, Si at 0.4 Å, Ni at 1.0 Å, Ni at 1.6 Å"], "other_endings": ["in the same DFT with Ni₂Si ending in Si, Ni at 0.4 Å, Ni at 1.2 Å, Si at 1.6 Å, which ranks 0.25 J/m² behind: electron barrier 0.77 eV, hole barrier 0.68 eV, dipole −0.28 eV and work of separation 3.99 J/m², with a bare work function of 4.99 eV for Ni₂Si and Si–Fe nearest across (its joined cell's furthest atom, of Si, moved 1.51 Å; less sure, for states deep in a bare slab's gap and a rearranged joined cell)", "in the same DFT with Ni₂Si ending in Ni, Si at 0.6 Å, Ni at 1.0 Å, Ni at 1.9 Å, which ranks 0.34 J/m² behind: electron barrier 0.78 eV, hole barrier 0.67 eV, dipole −0.46 eV and work of separation 3.79 J/m², with a bare work function of 4.82 eV for Ni₂Si and Ni–Si nearest across (its joined cell's furthest atom, of Ni, moved 0.80 Å; less sure, for states deep in a bare slab's gap)"], "bonding": "shortest distance across 2.18 Å (Ni–Si, the film's atom first); contacts within 1.17 times their covalent radii and 0.7 Å of both atoms' shortest: Ni–Si 23.8 per nm² at 2.18–2.71 Å, Si–Fe 9.1 per nm² at 2.24–2.78 Å, Ni–Fe 20.1 per nm² at 2.38–2.88 Å, Si–Si 7.3 per nm² at 2.38–2.59 Å", "structure": {"cell_A": [[0.0, 6.221, 0.0], [-8.797, 0.0, 0.0], [0.0, 0.0, 51.2]], "symbols": "Si Fe Si Fe Fe Fe Si Si Si Fe Si Fe Fe Fe Si Si Si Fe Si Fe Fe Fe Si Si Si Fe Si Fe Fe Fe Si Si Si Fe Si Fe Fe Fe Si Si Si Fe Si Fe Fe Fe Si Si Si Fe Si Fe Fe Fe Si Si Si Fe Si Fe Fe Fe Si Si Si Fe Si Fe Fe Fe Si Si Si Fe Si Fe Fe Fe Si Si Si Fe Si Fe Fe Fe Si Si Si Fe Si Fe Fe Fe Si Si Si Fe Si Fe Fe Fe Si Si Si Fe Si Fe Fe Fe Si Si Si Fe Si Fe Fe Fe Si Si Si Fe Si Fe Fe Fe Si Si Ni Si Ni Ni Si Ni Ni Si Ni Ni Si Ni Ni Si Ni Ni Si Ni Ni Si Ni Ni Si Ni Ni Si Ni Ni Si Ni Ni Si Ni Ni Si Ni Ni Si Ni Ni Si Ni Ni Si Ni Ni Si Ni Ni Si Ni Ni Si Ni Ni Si Ni Ni Si Ni Ni Si Ni Ni Si Ni Ni Si Ni Ni Si Ni", "substrate_atoms": 128, "positions_from_the_learned_potential_A": [[-1.74, 6.09, 6.58], [-3.93, 5.55, 7.16], [-2.65, 3.68, 7.18], [-0.47, 3.19, 7.81], [-2.67, 1.53, 7.97], [-1.7, 5.34, 8.71], [-0.42, 1.02, 8.49], [-3.99, 4.69, 9.24], [-1.79, 3.08, 9.61], [-3.92, 2.4, 10.18], [-2.6, 0.59, 10.19], [-0.49, 0.01, 10.9], [-2.69, 4.66, 11.06], [-1.71, 2.25, 11.74], [-0.4, 4.09, 11.74], [-4.0, 1.56, 12.3], [-1.8, 0.0, 12.72], [-3.9, 5.52, 13.29], [-2.6, 3.68, 13.29], [-0.5, 3.11, 13.99], [-2.7, 1.56, 14.14], [-1.7, 5.37, 14.85], [-0.4, 0.99, 14.85], [-4.0, 4.67, 15.41], [-1.8, 3.11, 15.83], [-3.9, 2.41, 16.4], [-2.6, 0.57, 16.4], [-0.5, 0.0, 17.1], [-2.7, 4.67, 17.25], [-1.7, 2.26, 17.96], [-0.4, 4.1, 17.96], [-4.0, 1.56, 18.52], [-1.8, 0.0, 18.94], [-3.9, 5.52, 19.51], [-2.6, 3.68, 19.51], [-0.5, 3.11, 20.21], [-2.7, 1.56, 20.36], [-1.7, 5.37, 21.07], [-0.4, 0.99, 21.07], [-4.0, 4.67, 21.63], [-1.8, 3.11, 22.05], [-3.9, 2.41, 22.62], [-2.6, 0.57, 22.62], [-0.5, 0.0, 23.32], [-2.7, 4.67, 23.48], [-1.7, 2.26, 24.18], [-0.4, 4.1, 24.18], [-4.0, 1.56, 24.75], [-1.8, 0.0, 25.17], [-3.9, 5.52, 25.72], [-2.59, 3.68, 25.73], [-0.49, 3.11, 26.44], [-2.68, 1.55, 26.58], [-1.7, 5.39, 27.29], [-0.41, 1.0, 27.35], [-4.0, 4.68, 27.81], [-1.78, 3.06, 28.26], [-3.88, 2.41, 28.75], [-2.61, 0.53, 28.92], [-0.48, 0.09, 29.68], [-2.72, 4.56, 29.62], [-1.78, 2.28, 30.45], [-0.57, 4.2, 30.35], [-3.94, 1.6, 30.82], [-6.14, 6.09, 6.58], [-8.33, 5.55, 7.16], [-7.05, 3.68, 7.18], [-4.87, 3.19, 7.81], [-7.07, 1.53, 7.97], [-6.1, 5.34, 8.71], [-4.82, 1.02, 8.49], [-8.39, 4.69, 9.24], [-6.19, 3.08, 9.61], [-8.32, 2.4, 10.18], [-7.0, 0.59, 10.19], [-4.89, 0.01, 10.9], [-7.09, 4.66, 11.06], [-6.11, 2.25, 11.74], [-4.8, 4.09, 11.74], [-8.4, 1.56, 12.3], [-6.2, 0.0, 12.72], [-8.3, 5.52, 13.29], [-7.0, 3.68, 13.29], [-4.9, 3.11, 13.99], [-7.09, 1.56, 14.14], [-6.1, 5.37, 14.85], [-4.8, 0.99, 14.85], [-8.4, 4.67, 15.41], [-6.2, 3.11, 15.83], [-8.3, 2.41, 16.4], [-7.0, 0.57, 16.4], [-4.9, 0.0, 17.1], [-7.09, 4.67, 17.25], [-6.1, 2.26, 17.96], [-4.8, 4.1, 17.96], [-8.4, 1.56, 18.52], [-6.2, 0.0, 18.94], [-8.3, 5.52, 19.51], [-7.0, 3.68, 19.51], [-4.9, 3.11, 20.21], [-7.09, 1.56, 20.36], [-6.1, 5.37, 21.07], [-4.8, 0.99, 21.07], [-8.4, 4.67, 21.63], [-6.2, 3.11, 22.05], [-8.3, 2.41, 22.62], [-7.0, 0.57, 22.62], [-4.9, 0.0, 23.32], [-7.09, 4.67, 23.48], [-6.1, 2.26, 24.18], [-4.8, 4.1, 24.18], [-8.4, 1.56, 24.75], [-6.2, 0.0, 25.17], [-8.31, 5.52, 25.74], [-7.01, 3.68, 25.71], [-4.89, 3.1, 26.41], [-7.11, 1.56, 26.58], [-6.13, 5.35, 27.26], [-4.79, 0.97, 27.25], [-8.41, 4.68, 27.89], [-6.23, 3.14, 28.2], [-8.31, 2.46, 28.95], [-7.02, 0.58, 28.72], [-4.93, 0.03, 29.48], [-7.1, 4.65, 29.75], [-6.09, 2.28, 30.26], [-4.79, 4.11, 30.23], [-7.49, 0.7, 31.01], [-7.38, 0.91, 44.62], [-6.03, 2.83, 44.41], [-0.89, 0.76, 43.68], [-8.19, 2.87, 43.27], [-7.48, 0.76, 42.46], [-5.91, 2.99, 42.11], [-0.56, 1.22, 41.25], [-7.76, 3.48, 40.92], [-7.04, 1.39, 40.24], [-5.58, 3.46, 39.61], [-0.42, 1.43, 39.01], [-7.9, 3.28, 38.63], [-7.39, 0.88, 37.77], [-6.08, 2.73, 37.38], [-0.92, 0.69, 36.81], [-8.23, 2.76, 36.08], [-7.6, 0.6, 35.54], [-5.88, 3.03, 35.09], [-0.7, 1.05, 34.35], [-7.67, 3.55, 33.82], [-7.3, 1.39, 33.36], [-5.07, 3.07, 32.48], [-0.71, 1.25, 32.13], [-8.01, 3.0, 31.57], [-1.51, 2.99, 44.62], [-0.16, 4.9, 44.41], [-3.82, 2.83, 43.68], [-2.33, 4.95, 43.27], [-1.62, 2.84, 42.46], [-0.05, 5.06, 42.11], [-3.49, 3.3, 41.25], [-1.89, 5.56, 40.92], [-1.17, 3.47, 40.24], [-8.51, 5.53, 39.61], [-3.35, 3.51, 39.01], [-2.03, 5.35, 38.63], [-1.53, 2.96, 37.77], [-0.21, 4.8, 37.38], [-3.85, 2.77, 36.79], [-2.35, 4.83, 36.16], [-1.68, 2.68, 35.54], [-0.07, 4.99, 35.07], [-3.42, 3.35, 34.34], [-1.93, 5.45, 33.74], [-1.07, 3.3, 33.33], [-8.65, 5.37, 32.41], [-2.9, 3.81, 31.91], [-2.37, 6.02, 31.44], [-4.45, 5.06, 44.62], [-3.09, 0.75, 44.41], [-6.75, 4.91, 43.68], [-5.26, 0.8, 43.27], [-4.55, 4.91, 42.46], [-2.98, 0.92, 42.11], [-6.42, 5.37, 41.25], [-4.83, 1.41, 40.92], [-4.1, 5.54, 40.24], [-2.64, 1.38, 39.61], [-6.28, 5.58, 39.01], [-4.96, 1.2, 38.63], [-4.46, 5.03, 37.77], [-3.14, 0.65, 37.38], [-6.78, 4.85, 36.74], [-5.36, 0.73, 36.18], [-4.57, 4.88, 35.51], [-3.03, 0.79, 35.14], [-6.39, 5.42, 34.18], [-4.93, 1.29, 34.02], [-4.1, 5.37, 33.24], [-2.91, 1.61, 32.82], [-6.42, 4.75, 31.95], [-5.49, 0.57, 31.98]], "relaxed_positions_A": [[-1.74, 6.09, 6.58], [-3.93, 5.55, 7.16], [-2.65, 3.68, 7.18], [-0.47, 3.19, 7.81], [-2.67, 1.53, 7.97], [-1.7, 5.34, 8.71], [-0.42, 1.02, 8.49], [-3.99, 4.69, 9.24], [-1.79, 3.08, 9.61], [-3.92, 2.4, 10.18], [-2.6, 0.59, 10.19], [-0.49, 0.01, 10.9], [-2.69, 4.66, 11.06], [-1.71, 2.25, 11.74], [-0.4, 4.09, 11.74], [-4.0, 1.56, 12.3], [-1.8, 0.0, 12.72], [-3.9, 5.52, 13.29], [-2.6, 3.68, 13.29], [-0.5, 3.11, 13.99], [-2.7, 1.56, 14.14], [-1.7, 5.37, 14.85], [-0.4, 0.99, 14.85], [-4.0, 4.67, 15.41], [-1.8, 3.11, 15.83], [-3.9, 2.41, 16.4], [-2.6, 0.57, 16.4], [-0.5, 0.0, 17.1], [-2.7, 4.67, 17.25], [-1.7, 2.26, 17.96], [-0.4, 4.1, 17.96], [-4.0, 1.56, 18.52], [-1.8, 0.0, 18.94], [-3.9, 5.52, 19.51], [-2.6, 3.68, 19.51], [-0.5, 3.11, 20.21], [-2.7, 1.56, 20.36], [-1.7, 5.37, 21.07], [-0.4, 0.99, 21.07], [-4.0, 4.67, 21.63], [-1.8, 3.11, 22.05], [-3.9, 2.41, 22.62], [-2.6, 0.57, 22.62], [-0.5, 0.0, 23.32], [-2.7, 4.67, 23.48], [-1.7, 2.26, 24.18], [-0.4, 4.1, 24.18], [-4.0, 1.56, 24.75], [-1.8, 0.0, 25.17], [-3.9, 5.52, 25.72], [-2.59, 3.68, 25.73], [-0.49, 3.11, 26.45], [-2.69, 1.55, 26.58], [-1.71, 5.37, 27.29], [-0.41, 1.0, 27.36], [-4.0, 4.69, 27.82], [-1.79, 3.09, 28.25], [-3.89, 2.41, 28.77], [-2.61, 0.53, 28.93], [-0.47, 0.09, 29.65], [-2.72, 4.57, 29.65], [-1.75, 2.29, 30.42], [-0.57, 4.24, 30.4], [-3.92, 1.57, 30.84], [-6.14, 6.09, 6.58], [-8.33, 5.55, 7.16], [-7.05, 3.68, 7.18], [-4.87, 3.19, 7.81], [-7.07, 1.53, 7.97], [-6.1, 5.34, 8.71], [-4.82, 1.02, 8.49], [-8.39, 4.69, 9.24], [-6.19, 3.08, 9.61], [-8.32, 2.4, 10.18], [-7.0, 0.59, 10.19], [-4.89, 0.01, 10.9], [-7.09, 4.66, 11.06], [-6.11, 2.25, 11.74], [-4.8, 4.09, 11.74], [-8.4, 1.56, 12.3], [-6.2, 0.0, 12.72], [-8.3, 5.52, 13.29], [-7.0, 3.68, 13.29], [-4.9, 3.11, 13.99], [-7.09, 1.56, 14.14], [-6.1, 5.37, 14.85], [-4.8, 0.99, 14.85], [-8.4, 4.67, 15.41], [-6.2, 3.11, 15.83], [-8.3, 2.41, 16.4], [-7.0, 0.57, 16.4], [-4.9, 0.0, 17.1], [-7.09, 4.67, 17.25], [-6.1, 2.26, 17.96], [-4.8, 4.1, 17.96], [-8.4, 1.56, 18.52], [-6.2, 0.0, 18.94], [-8.3, 5.52, 19.51], [-7.0, 3.68, 19.51], [-4.9, 3.11, 20.21], [-7.09, 1.56, 20.36], [-6.1, 5.37, 21.07], [-4.8, 0.99, 21.07], [-8.4, 4.67, 21.63], [-6.2, 3.11, 22.05], [-8.3, 2.41, 22.62], [-7.0, 0.57, 22.62], [-4.9, 0.0, 23.32], [-7.09, 4.67, 23.48], [-6.1, 2.26, 24.18], [-4.8, 4.1, 24.18], [-8.4, 1.56, 24.75], [-6.2, 0.0, 25.17], [-8.31, 5.52, 25.74], [-7.01, 3.68, 25.72], [-4.9, 3.11, 26.41], [-7.1, 1.56, 26.59], [-6.12, 5.35, 27.25], [-4.79, 0.96, 27.28], [-8.42, 4.69, 27.9], [-6.2, 3.14, 28.22], [-8.3, 2.45, 28.96], [-7.03, 0.57, 28.71], [-4.94, 0.03, 29.51], [-7.1, 4.65, 29.75], [-6.08, 2.29, 30.28], [-4.78, 4.1, 30.26], [-7.48, 0.69, 31.02], [-7.4, 0.89, 44.67], [-6.04, 2.81, 44.46], [-0.91, 0.74, 43.73], [-8.21, 2.85, 43.32], [-7.5, 0.74, 42.51], [-5.93, 2.97, 42.16], [-0.58, 1.21, 41.3], [-7.78, 3.46, 40.96], [-7.05, 1.37, 40.29], [-5.59, 3.44, 39.66], [-0.43, 1.41, 39.06], [-7.91, 3.26, 38.68], [-7.41, 0.86, 37.81], [-6.09, 2.71, 37.43], [-0.93, 0.67, 36.87], [-8.25, 2.74, 36.1], [-7.61, 0.59, 35.58], [-5.91, 3.01, 35.13], [-0.69, 1.06, 34.38], [-7.68, 3.58, 33.86], [-7.28, 1.42, 33.4], [-5.07, 3.07, 32.48], [-0.69, 1.31, 32.14], [-8.01, 3.02, 31.59], [-1.53, 2.97, 44.67], [-0.18, 4.88, 44.46], [-3.84, 2.82, 43.73], [-2.34, 4.93, 43.32], [-1.63, 2.82, 42.51], [-0.06, 5.04, 42.16], [-3.51, 3.28, 41.3], [-1.91, 5.54, 40.96], [-1.19, 3.45, 40.29], [-8.53, 5.51, 39.66], [-3.36, 3.49, 39.06], [-2.05, 5.33, 38.68], [-1.54, 2.94, 37.81], [-0.23, 4.78, 37.43], [-3.87, 2.75, 36.85], [-2.38, 4.81, 36.18], [-1.71, 2.65, 35.59], [-0.09, 4.98, 35.13], [-3.45, 3.31, 34.38], [-1.92, 5.46, 33.8], [-1.09, 3.32, 33.41], [-8.62, 5.4, 32.48], [-2.89, 3.81, 31.93], [-2.23, 5.99, 31.5], [-4.46, 5.04, 44.67], [-3.11, 0.73, 44.46], [-6.77, 4.89, 43.73], [-5.28, 0.78, 43.32], [-4.57, 4.89, 42.51], [-2.99, 0.9, 42.16], [-6.44, 5.35, 41.3], [-4.84, 1.39, 40.96], [-4.12, 5.52, 40.29], [-2.66, 1.36, 39.66], [-6.3, 5.56, 39.06], [-4.98, 1.18, 38.68], [-4.48, 5.01, 37.81], [-3.16, 0.64, 37.43], [-6.8, 4.83, 36.81], [-5.37, 0.71, 36.2], [-4.6, 4.84, 35.56], [-3.04, 0.78, 35.18], [-6.39, 5.44, 34.22], [-4.91, 1.31, 34.05], [-4.09, 5.38, 33.32], [-2.9, 1.6, 32.82], [-6.41, 4.76, 31.97], [-5.47, 0.57, 32.01]], "largest_force_eV_per_A": 0.024}, "notes_on_the_results": {"warnings": ["Alone, the slab of FeSi has states deep in its gap, as a face that isn't fully reconstructed does. Its bare levels, the dipole and the work may therefore be far from a real surface's, and so may the line-up where the crystals hardly bond.", "The joined cell has rearranged, moving an atom of Si in FeSi by 1.3 Å, and another search could end elsewhere."]}, "run_times": ["structure search with the learned potential PET-MAD and D3 (200 atoms): 900 s on 16 vCPUs (AMD EPYC).", "r²SCAN+rVV10 potentials and edges of a bulk crystal in our DFT code (8 atoms): 6 s on 16 vCPUs (AMD EPYC).", "HSE06 band edges of a bulk crystal in our DFT code (8 atoms): 10 s on 16 vCPUs (AMD EPYC).", "r²SCAN+rVV10 relaxation of a slab in our DFT code, 7 runs (72 to 200 atoms): 95 to 1,123 s each on 16 vCPUs (Intel Xeon).", "r²SCAN+rVV10 single point of a slab in our DFT code, 3 runs (200 atoms): 351 to 512 s each on 60 vCPUs (Intel Xeon).", "r²SCAN+rVV10 single point of a slab in our DFT code, 4 runs (72 to 128 atoms): 85 to 302 s each on 16 vCPUs (Intel Xeon)."]}